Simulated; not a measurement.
{"formula": "Cs4Cr2S5", "space_group": "P-1", "property": "orbital make-up of the electronic states", "method": {"name": "r²SCAN+rVV10, with Löwdin's projections of the states", "program": "our DFT code", "known_error": "In our tests on 61 crystals, our DFT code and VASP agreed within 0.05 eV on a centre and 1 point on a share nine times in ten, but another choice of orbitals often changes a share by 10 to 60% of itself, and typically moves a centre by 0.1 eV, or by 0.3 for an early metal's d and 0.7 for a metal's p."}, "notes": ["Our DFT code projects the states on free atoms' orbitals, made orthogonal by Löwdin's method, and our own script averages over energy, so counts and shares are approximate.", "A shell's centre is the mean energy of the middle 80% of its filled states, over all its element's atoms, and its marks are the means around their 10% and 90% points. Its count includes its share of the bonds, so a formally empty shell has one too.", "Energies are from the valence-band top, and states are counted down to −17 eV. A shell may have gaps between its marks, so its centre is a mean and needn't be a level. Weight in a distant band can pull a mark far out, and the centre too.", "The shares of the highest filled and the lowest empty state are means over any states that are degenerate with them. Those within 0.3 eV can differ, since a flatter band nearby can outweigh that state.", "The rest of the states lies in shells that aren't named, such as most elements' outer s, or in no orbital, as between the atoms. Most metals' empty p shells aren't projected on, so their neighbours' counts and shares take in part of that weight.", "The empty d shell of Cs isn't projected on, so the other atoms' shares take in part of that weight.", "These states are calculated without spin–orbit coupling, which would split Cs 5p.", "The remaining notes are on the crystal's structure and ground state.", "Without a U, the gap in r²SCAN+rVV10 of a compound with moments on an open d shell can be several times too narrow.", "r²SCAN+rVV10 can choose the wrong magnetic order, or give one to a crystal that really has none."], "caution": "The crystal's structure or ground state is in some doubt; see the notes after the results.", "values": {"filled_shells": {"Cs 5p": {"electrons_per_atom": 6.0, "centre_eV": -8.99, "lower_mark_eV": -9.5, "upper_mark_eV": -8.7}, "Cr 3d": {"electrons_per_atom": 4.8, "centre_eV": -2.42, "lower_mark_eV": -5.1, "upper_mark_eV": -0.3}, "S 3p": {"electrons_per_atom": 5.0, "centre_eV": -2.78, "lower_mark_eV": -4.1, "upper_mark_eV": -1.2}}, "shares_within_0.3_eV_of_the_valence_band_top_percent": {"Cr 3d": 52, "S 3p": 41, "the rest": 7}, "shares_within_0.3_eV_of_the_conduction_band_bottom_percent": {"Cr 3d": 60, "S 3p": 31, "the rest": 8}, "shares_of_the_highest_filled_state_percent": {"Cr 3d": 51, "S 3p": 44, "the rest": 5}, "shares_of_the_lowest_empty_state_percent": {"Cr 3d": 63, "S 3p": 29, "the rest": 9}}, "structure": {"cell": {"a": 7.544, "b": 9.02, "c": 10.707, "alpha": 76.24, "beta": 86.82, "gamma": 79.93}, "sites": [["Cs", "2i", 0.0523, 0.117, 0.2472], ["Cs", "2i", 0.2265, 0.5755, 0.3695], ["Cs", "2i", 0.4054, 0.7888, 0.9928], ["Cs", "2i", 0.4198, 0.8204, 0.5936], ["Cr", "2i", 0.0939, 0.4163, 0.901], ["Cr", "2i", 0.2658, 0.2282, 0.7176], ["S", "2i", 0.0956, 0.1623, 0.8937], ["S", "2i", 0.1524, 0.1905, 0.5433], ["S", "2i", 0.1982, 0.4607, 0.0835], ["S", "2i", 0.2707, 0.479, 0.7184], ["S", "2i", 0.4605, 0.91, 0.2645]], "relaxed_in": "r²SCAN+rVV10", "starting_structure": "a guess, made by putting other elements into another crystal's structure, and relaxing or resizing it with learned potentials"}, "ground_state": {"method": "r²SCAN+rVV10", "program": "our DFT code", "energy_above_hull_meV_per_atom": 5, "magnetic_order": "antiferromagnetic"}, "notes_on_the_results": {"notes": ["The highest energy at which Cs 5p holds most of the states is −8.62 eV, and the next band begins 3.70 eV above that.", "The remaining notes are on the crystal's structure and ground state.", "Against the structure on which the magnetic orders were first compared, the lowest one's relaxation strains the crystal by up to 1.1% and shifts atoms by up to 0.09 Å."]}, "run_times": {"this_property": ["Our DFT code, r²SCAN+rVV10 single point with density of states (44 atoms, 36 k-points, 160-point k-mesh for the density of states, spin-polarised): 14 min on 16 vCPUs (Intel Xeon)."]}}